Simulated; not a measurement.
{"film": "RhAl", "space_group": "Pm-3m (221)", "method": "Exact exchange with the random phase approximation (RPA) on PBEsol's orbitals, in our DFT code, on rev-vdW-DF2's structures, with a screening cutoff of 400 eV whose convergence wasn't tested. Fermi–Dirac smearing of 0.1 eV is roughly taken out by the mean of the energy and the free energy, which wasn't tested against narrower widths. The RPA's values haven't been checked against measurements. The functionals beside it: Plane-wave PAW DFT in our DFT code, with no Hubbard U or spin–orbit coupling. rev-vdW-DF2 made the structures, and the other functionals are single points on those. Each energy had a search for lower electronic states, and is extrapolated to no smearing. optB88-vdW is close kin to rev-vdW-DF2, so their agreement shows little, and RPBE has no dispersion, which leaves layered and molecular crystals strained or unbound. VASP repeats three of the functionals on the same structures and meshes, at 600 eV, with its GW datasets for the transition metals, as the lower of runs with and without spin.", "static_energy_of_formation_from_the_solid_elements_in_eV_an_atom": {"by_mesh": [{"k_meshes": {"RhAl": "7×7×7", "Rh": "10×10×10", "Al": "9×9×9"}, "RPA": -1.125}, {"k_meshes": {"RhAl": "9×9×9", "Rh": "12×12×12", "Al": "12×12×12"}, "RPA": -1.126}, {"k_meshes": {"RhAl": "11×11×11", "Rh": "15×15×15", "Al": "14×14×14"}, "RPA": -1.125}], "functionals": {"rev-vdW-DF2": -1.07, "r²SCAN+rVV10": -1.155, "optB88-vdW": -1.075, "RPBE": -1.064}, "functionals_in_VASP": {"rev-vdW-DF2": -1.075, "r²SCAN+rVV10": -1.16, "optB88-vdW": -1.076}}, "VASP's_as_a_percentage_of_dft's": {"rev-vdW-DF2": 100.5, "r²SCAN+rVV10": 100.4, "optB88-vdW": 100.1}, "functionals_as_percentages_of_the_RPA_on_its_finest_mesh": {"rev-vdW-DF2": 95, "r²SCAN+rVV10": 103, "optB88-vdW": 96, "RPBE": 95}, "structure_in_rev-vdW-DF2": {"cell": {"a_Å": 2.99, "b_Å": 2.99, "c_Å": 2.99, "alpha": 90.0, "beta": 90.0, "gamma": 90.0}, "fractional_positions": "Al 0.0000 0.0000 0.0000; Rh 0.5000 0.5000 0.5000"}, "run_times": ["the RPA on PBEsol's orbitals, in our DFT code, 5 runs (1 to 2 atoms): 8 to 10 s each on one H100.", "the RPA on PBEsol's orbitals, in our DFT code, 4 runs (1 atoms): 8 to 15 s each on one H200."]}